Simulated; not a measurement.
{"series": "Adsorption of Ta(NtBu)(NEt2)3 on rutile TiO₂(110)", "what_changes": "how the surface is ended", "about": "These values are gathered from the members' own records, and the series may have further members that aren't given here. A pair of members is compared in the methods that have both. The methods disagree on it if two put it in opposite orders, each by more than any stated margin, and it's otherwise too close to tell if one is within that margin. Signs are counted likewise. A percentage is null where the mean size is within the margin. Agreement between methods doesn't show that they're right.", "quantities": [{"quantity": "adsorption energy, in eV", "methods_and_checks": ["Plane-wave PAW DFT, with one adsorbate in a periodic slab's cell. A learned potential proposed the poses, r²SCAN+rVV10 relaxed the best, and the other functionals took its lowest structure, which they relaxed again on metals and left as it was elsewhere, so another form may be lower in them. Each value is for the lowest structure found in which the adsorbate stays whole, counted from the clean slab and the free adsorbate, and is negative for binding. A member that reacted in every start, or in effect in its lowest structure, is missing. Reactions weren't searched for and no barrier was calculated, so a member with no remark on a lower product may be only metastable too. Members can also differ in their cell, as each one's coverage shows, and unlike surfaces in their slab's thickness and in how fully they're ended."], "members": [{"member": "bare rutile TiO₂(110)", "note": "0.7 per nm²; H partly bonded to the surface's Ti at 2.27 Å; the search also met a lower product of a reaction, at -2.80 eV in r²SCAN+rVV10; its class is unchecked against measurements", "r²SCAN+rVV10": -1.5, "rev-vdW-DF2": -1.2, "RPBE-D3": -1.62, "HSE06-D3": -1.85, "ωB97M-V": -1.57}, {"member": "chlorinated rutile TiO₂(110), with 2.6 terminal Cl and 2.6 bridging Cl per nm²", "note": "0.4 per nm²; no bond to the surface; its class is unchecked against measurements; its own record has a doubt", "r²SCAN+rVV10": -1.53, "rev-vdW-DF2": -1.41, "RPBE-D3": -1.56}, {"member": "fluorinated rutile TiO₂(110), with 5.2 terminal F and 5.2 bridging F per nm²", "note": "0.7 per nm²; Ta partly bonded to the surface's F at 2.70 Å; counted from a metastable form of the clean slab; its class is unchecked against measurements; its own record has a doubt", "r²SCAN+rVV10": -2.05, "rev-vdW-DF2": -1.71, "RPBE-D3": -1.91, "HSE06-D3": -1.83}], "agreement": {"margin": 0.05, "all methods": {"on_each_member's_sign": {"agree": 3, "disagree": 0}, "on_each_pair's_order": {"agree": 1, "disagree": 1, "too_close_to_tell": 1}}, "rev-vdW-DF2 against r²SCAN+rVV10": {"on_each_member's_sign": {"agree": 3, "disagree": 0}, "on_each_pair's_order": {"agree": 2, "disagree": 0, "too_close_to_tell": 1}, "mean_difference": 0.253, "mean_absolute_difference_as_percent_of_the_mean_size": 15.0, "mean_absolute_difference_in_changes_between_members_as_percent_of_their_mean_size": 40.0}, "RPBE-D3 against r²SCAN+rVV10": {"on_each_member's_sign": {"agree": 3, "disagree": 0}, "on_each_pair's_order": {"agree": 2, "disagree": 0, "too_close_to_tell": 1}, "mean_difference": -0.00333, "mean_absolute_difference_as_percent_of_the_mean_size": 5.7, "mean_absolute_difference_in_changes_between_members_as_percent_of_their_mean_size": 47.3}, "HSE06-D3 against r²SCAN+rVV10": {"on_each_member's_sign": {"agree": 2, "disagree": 0}, "on_each_pair's_order": {"agree": 0, "disagree": 0, "too_close_to_tell": 1}, "mean_difference": -0.065, "mean_absolute_difference_as_percent_of_the_mean_size": 16.1, "mean_absolute_difference_in_changes_between_members_as_percent_of_their_mean_size": 103.6}}}]}